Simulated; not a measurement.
{"formula": "La2Si2O7", "space_group": "P1", "property": "surface energy and band edges", "of": {"face": "(0 1 0)", "terminations": ["O, with O at 0.47 Å and O at 0.69 Å beneath it as cut", "O, with O at 0.72 Å and O at 1.19 Å beneath it as cut"]}, "method": {"name": "r²SCAN on a slab", "program": "dft"}, "notes": ["The cut breaks 14.8 La–O (2.45 to 3.04 Å) and 2.1 Si–O (1.67 Å) bonds per nm², for the two new faces together.", "The slab's two sides differ, so its energy and stress are their means, and any pair of numbers is in the order of the terminations.", "The slab is bare and stoichiometric. A learned potential (PET-OMat) chose its cut.", "The remaining notes are on the crystal's structure and ground state.", "The gap in r²SCAN is typically 20 to 30% too narrow, by our tests."], "caution": "Some of these results are doubtful; see the notes after them.", "values": {"mean_surface_energy_J_per_m2": null, "ionisation_energy_eV": null, "electron_affinity_eV": null}, "structure": {"cell": {"a": 6.768, "b": 6.952, "c": 6.988, "alpha": 63.68, "beta": 88.03, "gamma": 88.82}, "sites": [["La", "1a", 0, 0, 0], ["La", "1a", 0.0624, 0.5271, 0.481], ["La", "1a", 0.3081, 0.003, 0.4921], ["La", "1a", 0.5745, 0.4412, 0.8538], ["Si", "1a", 0.1111, 0.4818, 0.9661], ["Si", "1a", 0.4614, 0.8725, 0.0539], ["Si", "1a", 0.5766, 0.4371, 0.3561], ["Si", "1a", 0.8082, 0.0183, 0.497], ["O", "1a", 0.0267, 0.6077, 0.0987], ["O", "1a", 0.2397, 0.6227, 0.7421], ["O", "1a", 0.2565, 0.2794, 0.0967], ["O", "1a", 0.3138, 0.9631, 0.857], ["O", "1a", 0.3205, 0.8202, 0.2652], ["O", "1a", 0.3667, 0.3552, 0.4779], ["O", "1a", 0.5556, 0.6257, 0.107], ["O", "1a", 0.6385, 0.0407, 0.01], ["O", "1a", 0.6437, 0.8488, 0.6441], ["O", "1a", 0.6755, 0.2317, 0.3233], ["O", "1a", 0.7085, 0.5079, 0.4982], ["O", "1a", 0.9316, 0.3906, 0.874], ["O", "1a", 0.9541, 0.9165, 0.3747], ["O", "1a", 0.9636, 0.1155, 0.6073]], "relaxed_in": "r²SCAN", "starting_structure": "a guess, made by putting other elements into another crystal's structure, and relaxing or resizing it with learned potentials", "slab": {"atoms": 66, "thickness_A": 18.7, "surface_cell": {"a": 6.77, "b": 6.99, "gamma": 92.0}}}, "ground_state": {"method": "r²SCAN", "program": "dft", "energy_above_hull_meV_per_atom": 18, "magnetic_order": "none"}, "notes_on_the_results": {"notes": ["As cut, the slab has an electric field inside, from a polar cut or from charge that passes between its sides, and it wasn't relaxed. Another termination of this face needn't have one. Such a field tilts a slab's levels, and makes its energy depend on its thickness. So its figures are unreliable, and none is given as a value.", "The remaining notes are on the crystal's structure and ground state.", "The crystal lies 18 meV per atom above another structure of this formula, in space group P4_1."], "on_the_method": {"known_error": "None applies, since it gives no value."}}, "run_times": {"this_property": ["The learned potential PET-OMat, first guess at the structure, which DFT may not use (22 atoms): 14 s on 4 vCPUs (Intel Xeon).", "The learned potential PET-OMat, screening and relaxations of candidate slabs, 6 runs (at most 128 atoms): from 2.4 min (1 face) to 8.4 min (13 faces) on 16 vCPUs (AMD EPYC), summing to 27 min.", "r²SCAN single point, 19 runs: from 9 s (22 atoms, 54 k-points) to 8.1 min (132 atoms, 32 k-points, cell with vacuum) on 16 vCPUs, summing to 44 min.", "r²SCAN single point, 5 runs (22 atoms): from 23 s to 26 s (both of those: 36 k-points) on 4 vCPUs (AMD EPYC), summing to 2.0 min.", "r²SCAN single point with band energies (22 atoms, 3×3×3 k-mesh, bands at 1 k-point): 20 s on 4 vCPUs (AMD EPYC).", "HSE06 single point with band energies (22 atoms, 3×3×3 k-mesh, bands at 2 k-points): 38 s on 16 vCPUs (AMD EPYC).", "Together these used 19 vCPU-hours.", "These runs were for 7 cuts of its faces together."]}}